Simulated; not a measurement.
{"property": "nucleation of a metal on a surface: a small cluster, flat against heaped", "metal": "Sb", "atoms": 2, "substrate": "monolayer WSe₂", "series": ["Sb clusters on monolayer WSe₂, by the number of atoms", "Clusters of 2 atoms on monolayer WSe₂, by the metal", "Clusters of 2 Sb atoms, by the substrate"], "slab": "It's one free-standing layer. Its cell has 48 atoms.", "method": "Plane-wave PAW DFT in our DFT code, with a dipole correction, a 2×2 k-mesh and 0.03 eV of Gaussian smearing, from which the energies are extrapolated to none. r²SCAN+rVV10 (cutoff 450 eV) chose the structures. PBEsol (420 eV) and rev-vdW-DF2 (420 eV) relaxed those again wherever they give a value, with no wider search. Each of these has its own lattice constant. HSE06+D3(BJ) (420 eV) gives single points on r²SCAN+rVV10's structures. In our DFT code each final energy had a search for lower electronic states with collinear spins, which doesn't try every magnetic order. There is no spin–orbit, zero-point or thermal term, and no vibrations were calculated. The free atom is in each method's lowest state, which needn't be the real atom's.", "search": "The learned potentials PET-MAD-S v1.6.0 and PET-OMat-S v1.0.0 (with D3) and a third one relaxed 350 random, grown and altered starts, and any that split or came within 4.3 Å of its periodic image was dropped. r²SCAN+rVV10 at 450 eV on a 1×1 k-mesh shifted off Γ began to relax 9 of their low structures, and went on with 6, of which 4 had the full settings. A potential also chose some of the relaxations' steps, but every structure here ends on DFT's own forces (at most 0.06 eV/Å, or 0.08 in the other relaxed methods).", "definitions": "A cluster is heaped if an atom sits on top of others, or stands over 1.2 Å above one and clearly further from the slab, so an upright one counts. Any other is called flat, and can be tilted, puckered or even three-dimensional. Either may be a saddle. One under which a bond of the slab has parted counts apart, as reacted. Reactions, alloying and defects weren't searched for. But for their difference, the energies are of the lower of flat and heaped, and a positive binding is a gain.", "known_errors": "This method missed our own marks against measurements. In r²SCAN+rVV10, dimers' binding on metals had a median error of 47% (0.09 eV; always guessing the measured median gives 34%), too strong in 6 of 14, with the right sign in 10 of 11 changes over 0.1 eV. Lone atoms' binding, nearly all on metals, had a median error of 26% (0.53 eV; always guessing the measured median gives 15%), too strong in 21 of 26, with the right sign in 48 of 62 changes over 0.1 eV. Whether the flat cluster of six is the lower gave the observed wetting in 50 of 59 pairs, and wrongly said 'wets' in 9 and 'does not wet' in 0, while guessing that metals alone are wetted gets 50. No nitride, silica or passivated face was among these. A search of twice the effort from another seed, on 25 random pairs of this sort, ended over 0.1 eV lower for 8 of 129 structures and as much higher for 1 (by at most 1.2 eV, or 11% of that one's binding against free atoms). It found 6 forms that the first hadn't, and missed 3. With a denser mesh (and a metal one layer thicker) or a wider sheet, the binding per atom of 12 clusters of four against free atoms moved by at most 0.09 eV (2%). Heaped less flat moved by at most 0.11 eV (10% of its mean size), but for one case whose new search missed the lowest heap, by 2.0 eV.", "energies_eV": {"heaped less flat, for the whole cluster (positive if flat is lower)": {"r²SCAN+rVV10": 0.06, "PBEsol": 0.03, "rev-vdW-DF2": 0.07, "HSE06+D3(BJ)": 0.16}, "binding per atom, against lone adatoms": {"r²SCAN+rVV10": 1.33, "PBEsol": 1.6, "rev-vdW-DF2": 1.53, "HSE06+D3(BJ)": 1.27}, "binding of the last atom, against a lone adatom": {"r²SCAN+rVV10": 2.67, "PBEsol": 3.2, "rev-vdW-DF2": 3.06, "HSE06+D3(BJ)": 2.55}, "binding per atom, against free atoms": {"r²SCAN+rVV10": 1.58, "PBEsol": 1.84, "rev-vdW-DF2": 1.83, "HSE06+D3(BJ)": 1.77}}, "agreement_on_the_sign": {"heaped less flat, for the whole cluster (positive if flat is lower)": "too close to tell, as a value is within 0.05 eV of zero", "binding per atom, against lone adatoms": "all 4 methods agree"}, "structures_in_r²SCAN+rVV10": {"surface_cell_ang": [[13.2, 0.0], [6.6, 11.43]], "flat": {"shape": "a line", "raised_atoms": 0, "distances_between_neighbours_ang": [2.49], "each_atom's_nearest_in_the_slab_ang": ["Se 3.71", "Se 3.83"], "heights_over_the_clean_slab's_highest_atom_but_H_ang": [3.31, 3.75], "largest_move_of_a_slab_atom_but_H_ang": 0.01, "bader_charge_e": 0.04, "atoms'_Hirshfeld_moments_muB": [0.0, 0.0], "moment_of_the_cell_muB": 0.0, "highest_filled_and_lowest_empty_level_on_the_mesh_from_the_vacuum_eV": [-5.53, -3.69], "binding_within_the_cluster_lifted_off_and_frozen_eV": 2.82, "binding_of_that_frozen_cluster_to_the_slab_eV": 0.34, "distance_to_its_periodic_image_ang": 11.1, "atoms_from_its_middle_ang": ["Sb -1.06 -0.60 -0.22", "Sb 1.06 0.60 0.22"], "nearest_slab_atoms_ang": ["Se -1.61 0.98 -3.54", "Se 0.05 -1.89 -3.54", "Se 1.71 0.98 -3.53", "Se -3.25 -1.88 -3.53"]}, "heaped": {"shape": "a line", "raised_atoms": 1, "distances_between_neighbours_ang": [2.48], "each_atom's_nearest_in_the_slab_ang": ["Se 3.77", "Se 4.73"], "heights_over_the_clean_slab's_highest_atom_but_H_ang": [3.38, 4.7], "largest_move_of_a_slab_atom_but_H_ang": 0.01, "bader_charge_e": 0.03, "atoms'_Hirshfeld_moments_muB": [0.0, 0.0], "moment_of_the_cell_muB": 0.0, "highest_filled_and_lowest_empty_level_on_the_mesh_from_the_vacuum_eV": [-5.53, -3.65], "binding_within_the_cluster_lifted_off_and_frozen_eV": 2.82, "binding_of_that_frozen_cluster_to_the_slab_eV": 0.28, "distance_to_its_periodic_image_ang": 11.4, "atoms_from_its_middle_ang": ["Sb -0.94 -0.46 -0.66", "Sb 0.94 0.46 0.66"], "nearest_slab_atoms_ang": ["Se 0.47 0.39 -4.05", "Se -1.19 -2.48 -4.04", "Se -2.84 0.39 -4.04"]}}, "states_in_HSE06+D3(BJ)": {"flat": {"moment_of_the_cell_muB": 0.0, "highest_filled_and_lowest_empty_level_on_the_mesh_from_the_vacuum_eV": [-5.69, -3.47]}, "heaped": {"moment_of_the_cell_muB": 0.0, "highest_filled_and_lowest_empty_level_on_the_mesh_from_the_vacuum_eV": [-5.69, -3.42]}, "clean slab": {"band_edges_from_the_vacuum_on_a_3x3_mesh_through_Gamma_eV": [-5.48, -3.44]}, "D3's_part_of_heaped_less_flat_which_can_jump_with_coordination_eV": 0.17}, "lone_adatom": {"binding_against_the_free_atom_eV": {"r²SCAN+rVV10": 0.25, "PBEsol": 0.24, "rev-vdW-DF2": 0.3, "HSE06+D3(BJ)": 0.49}, "in_r²SCAN+rVV10": {"each_atom's_nearest_in_the_slab_ang": ["Se 3.72"], "heights_over_the_clean_slab's_highest_atom_but_H_ang": [3.2], "largest_move_of_a_slab_atom_but_H_ang": 0.0, "bader_charge_e": 0.05, "atoms'_Hirshfeld_moments_muB": [2.7], "moment_of_the_cell_muB": 3.0, "highest_filled_and_lowest_empty_level_on_the_mesh_from_the_vacuum_eV": [-5.35, -3.6]}}, "free_atom's_unpaired_electrons": {"r²SCAN+rVV10": 3.0, "PBEsol": 3.0, "rev-vdW-DF2": 3.0, "HSE06+D3(BJ)": 3.0, "r²SCAN+rVV10 in VASP": 3.0}, "clean_slab_in_r²SCAN+rVV10": {"band_edges_from_the_vacuum_on_a_3x3_mesh_through_Gamma_eV": [-5.35, -3.64]}, "run_times": ["relaxations with a learned potential, and not DFT, 5 runs (49 to 50 atoms): 1 to 8 s each on one shared H100.", "search for a cluster's structures on the learned potential PET-MAD-S v1.6.0, 2 runs (49 to 50 atoms): 65 to 320 s each on 8 vCPUs (AMD EPYC).", "search for a cluster's structures on the learned potential PET-OMat-S v1.0.0, 2 runs (49 to 50 atoms): 83 to 157 s each on 8 vCPUs (AMD EPYC).", "r²SCAN+rVV10 points of a first look at a cluster, in our DFT code, 6 runs (49 to 50 atoms): 87 to 463 s each on 8 vCPUs (AMD EPYC, AMD EPYC 9755, Intel Xeon).", "r²SCAN+rVV10 points of a first look at a cluster (first steps chosen on PET-OMat-S v1.0.0, corrected to them), in our DFT code, 8 runs (49 to 50 atoms): 134 to 1,361 s each on 8 vCPUs (AMD EPYC, Intel Xeon).", "r²SCAN+rVV10 points that relax a cluster (first steps chosen on PET-OMat-S v1.0.0, corrected to them), in our DFT code (50 atoms): 93 s on 8 vCPUs (AMD EPYC 9755).", "r²SCAN+rVV10 points that relax a cluster, with the search for lower states (first steps chosen on PET-OMat-S v1.0.0, corrected to them), in our DFT code, 3 runs (49 to 50 atoms): 450 to 775 s each on 16 vCPUs (AMD EPYC, Intel Xeon).", "r²SCAN+rVV10 points that relax a cluster, with the search for lower states, in our DFT code, 3 runs (49 to 50 atoms): 363 to 746 s each on 16 vCPUs (AMD EPYC, Intel Xeon).", "PBEsol points that relax a cluster, with the search for lower states (first steps chosen on PET-OMat-S v1.0.0, corrected to them), in our DFT code, 2 runs (50 atoms): 272 to 417 s each on 16 vCPUs (AMD EPYC 9755, Intel Xeon).", "rev-vdW-DF2 points that relax a cluster, with the search for lower states (first steps chosen on PET-OMat-S v1.0.0, corrected to them), in our DFT code, 2 runs (50 atoms): 236 to 427 s each on 16 vCPUs (Intel Xeon).", "HSE06+D3(BJ) single point of a cluster on its slab, with the search for lower states, in our DFT code, 3 runs (49 to 50 atoms): 1,539 to 3,069 s each on 32 vCPUs (AMD EPYC 9755, Intel Xeon).", "r²SCAN+rVV10 single points of a cluster lifted off its slab, with the search for lower states, in our DFT code, 2 runs (2 atoms): 52 to 102 s each on 8 vCPUs (AMD EPYC 9755, Intel Xeon).", "r²SCAN+rVV10 scan of a sheet's lattice constant in our DFT code (3 atoms): 15 s on 8 vCPUs (AMD EPYC).", "r²SCAN+rVV10 relaxation of a clean slab in our DFT code (48 atoms): 223 s on 16 vCPUs (AMD EPYC).", "test of whether clusters break a slab's bonds, on the learned potential PET-MAD-S v1.6.0 (52 atoms): 77 s on 4 vCPUs (AMD EPYC).", "test of whether clusters break a slab's bonds, on the learned potential PET-OMat-S v1.0.0 (52 atoms): 64 s on 4 vCPUs (AMD EPYC).", "r²SCAN+rVV10 points of a first look at a cluster (first steps chosen on PET-MAD-S v1.6.0, corrected to them), in our DFT code, 2 runs (49 atoms): 320 to 678 s each on 8 vCPUs (AMD EPYC, AMD EPYC 9755).", "PBEsol scan of a sheet's lattice constant in our DFT code (3 atoms): 18 s on 8 vCPUs (AMD EPYC).", "PBEsol relaxation of a clean slab in our DFT code, 2 runs (48 atoms): 10 to 51 s each on 16 vCPUs (AMD EPYC).", "PBEsol points that relax a cluster, with the search for lower states, in our DFT code (49 atoms): 171 s on 16 vCPUs (AMD EPYC).", "rev-vdW-DF2 scan of a sheet's lattice constant in our DFT code (3 atoms): 22 s on 8 vCPUs (AMD EPYC).", "rev-vdW-DF2 relaxation of a clean slab in our DFT code, 2 runs (48 atoms): 14 to 85 s each on 16 vCPUs (AMD EPYC).", "rev-vdW-DF2 points that relax a cluster, with the search for lower states, in our DFT code (49 atoms): 333 s on 16 vCPUs (Intel Xeon).", "r²SCAN+rVV10 single point of a clean slab, with the search for lower states, in our DFT code (48 atoms): 201 s on 16 vCPUs (AMD EPYC).", "r²SCAN+rVV10 states of a free atom in our DFT code (1 atoms): 40 s on 8 vCPUs (AMD EPYC).", "r²SCAN+rVV10 single point of a clean slab, for its band edges, in our DFT code (48 atoms): 7 s on one H200.", "PBEsol single point of a clean slab, with the search for lower states, in our DFT code (48 atoms): 54 s on 16 vCPUs (AMD EPYC).", "PBEsol states of a free atom in our DFT code (1 atoms): 12 s on 8 vCPUs (AMD EPYC).", "rev-vdW-DF2 single point of a clean slab, with the search for lower states, in our DFT code (48 atoms): 63 s on 16 vCPUs (AMD EPYC).", "rev-vdW-DF2 states of a free atom in our DFT code (1 atoms): 35 s on 8 vCPUs (Intel Xeon).", "HSE06+D3(BJ) single point of a clean slab, with the search for lower states, in our DFT code (48 atoms): 40 s on one H200.", "HSE06+D3(BJ) states of a free atom in our DFT code (1 atoms): 36 s on 8 vCPUs (Intel Xeon).", "HSE06+D3(BJ) single point of a clean slab, for its band edges, in our DFT code (48 atoms): 12 s on one H200."]}